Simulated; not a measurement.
{"formula": "LaYAl6", "space_group": "R3m", "property": "orbital make-up of the electronic states", "method": {"name": "r²SCAN, with Löwdin's projections of the states", "program": "our DFT code", "known_error": "In our tests on 61 crystals, our DFT code and VASP agreed within 0.05 eV on a centre and 1 point on a share nine times in ten, but another choice of orbitals often changes a share by 10 to 60% of itself, and typically moves a centre by 0.1 eV, or by 0.3 for an early metal's d and 0.7 for a metal's p."}, "notes": ["Our DFT code projects the states on free atoms' orbitals, made orthogonal by Löwdin's method, and our own script averages over energy, so counts and shares are approximate.", "A shell's centre is the mean energy of the middle 80% of its filled states, over all its element's atoms, and its marks are the means around their 10% and 90% points. Its count includes its share of the bonds, so a formally empty shell has one too.", "Energies are from the Fermi level, and states are counted down to −12 eV, or −17 for La 5d, Y 4d and Al 3p. A shell may have gaps between its marks, so its centre is a mean and needn't be a level. Weight in a distant band can pull a mark far out, and the centre too.", "Densities of states are of both spins, and are converged to about 5%, except beside narrow peaks and in dips. Those at the Fermi level are averaged over about 0.1 eV, so beside a steep edge they take in its tail.", "The rest of the states lies in shells that aren't named, such as most elements' outer s, or in no orbital, as between the atoms. Most metals' empty p shells aren't projected on, so their neighbours' counts and shares take in part of that weight.", "The d shells of La and Y are wide enough to take in part of the neighbours' states, so their weight in the filled states and at the Fermi level can be too high.", "The f shell of La is empty in the free atom, so its count is mixed in from other states, and its weight in the filled states and at the Fermi level depends much on the projection."], "caution": "The crystal's structure or ground state is in some doubt; see the notes after the results.", "structure": {"cell": {"a": 6.425, "c": 41.934}, "sites": [["La", "3a", 0, 0, 0], ["La", "3a", 0, 0, 0.1083], ["La", "3a", 0, 0, 0.5007], ["Y", "3a", 0, 0, 0.3922], ["Y", "3a", 0, 0, 0.6081], ["Y", "3a", 0, 0, 0.8936], ["Al", "9b", 0.1379, 0.8621, 0.7213], ["Al", "9b", 0.1391, 0.8609, 0.2224], ["Al", "9b", 0.1582, 0.8418, 0.8344], ["Al", "9b", 0.1639, 0.8361, 0.3331], ["Al", "9b", 0.1937, 0.8063, 0.4447], ["Al", "9b", 0.1942, 0.8058, 0.9449]], "relaxed_in": "r²SCAN", "starting_structure": "a guess, made by putting other elements into another crystal's structure, and relaxing or resizing it with learned potentials"}, "values": {"filled_shells": {"La 5d": {"electrons_per_atom": 2.7, "centre_eV": -2.11, "lower_mark_eV": -5.2, "upper_mark_eV": -0.5}, "La 4f": {"electrons_per_atom": 0.1, "centre_eV": -1.36, "lower_mark_eV": -3.9, "upper_mark_eV": -0.1}, "Y 4d": {"electrons_per_atom": 2.4, "centre_eV": -1.97, "lower_mark_eV": -5.0, "upper_mark_eV": -0.4}, "Al 3p": {"electrons_per_atom": 2.1, "centre_eV": -2.99, "lower_mark_eV": -7.4, "upper_mark_eV": -0.7}}, "states_at_the_fermi_level_per_eV_per_atom": 0.33, "mean_states_per_eV_per_atom_in_ranges_from_the_fermi_level": {"−1.5 to 0 eV": 0.54, "−0.3 to 0 eV": 0.4, "0 to 0.3 eV": 0.27, "0 to 1.5 eV": 0.38}, "shares_at_the_fermi_level_percent": {"Al 3p": 51, "Y 4d": 18, "La 5d": 14, "La 4f": 3, "the rest": 13}, "states_at_the_fermi_level_per_eV_per_atom_of_its_element": {"La 5d": 0.37, "La 4f": 0.085, "Y 4d": 0.47, "Al 3p": 0.22}}, "ground_state": {"method": "r²SCAN", "program": "our DFT code", "energy_above_hull_meV_per_atom": 45, "magnetic_order": "none"}, "notes_on_the_results": {"notes": ["Within 1.5 eV of the Fermi level the density of states, per eV and atom and averaged over about 0.1 eV, is highest (0.80) at −1.25 eV. It stays above half of that from −2.48 to −0.63 eV, which reaches beyond those 1.5 eV. Within 1.5 eV of the Fermi level it is lowest (0.21) at +0.55 eV.", "The remaining notes are on the crystal's structure and ground state.", "Another structure of this formula, one built by analogy with a form of PrYAl₆, in space group P-6m2, lies 30 meV per atom below the crystal."]}, "run_times": {"this_property": ["Our DFT code, r²SCAN single point with density of states (24 atoms, 7×7×7 k-mesh, 12×12×12 k-mesh for the density of states): 2.2 min on 16 vCPUs (AMD EPYC)."]}}